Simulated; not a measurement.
{"series": "Diffusion of Ru in place of Al, with one Al vacancy, along grain boundaries of CuAl2 (θ phase)", "what_changes": "the boundary", "about": "These values are gathered from the members' own records, and the series may have further members that aren't given here. A pair of members is compared in the methods that have both. The methods disagree on it if two put it in opposite orders, each by more than any stated margin, and it's otherwise too close to tell if one is within that margin. Signs are counted likewise. A percentage is null where the mean size is within the margin. Agreement between methods doesn't show that they're right.", "quantities": [{"quantity": "migration barrier in the easiest direction, in eV", "methods_and_checks": ["r²SCAN forms and saddles in the DFT code, from a learned potential's search, with the other methods as single points on those structures, scaled to their own lattices. They're at 0 K, with one defect in a small periodic cell. Each migration barrier counts from the lowest state in its own cell, so a boundary that binds the mover can have a higher one than the crystal and still carry more. A migration barrier leaves out the cost of forming the defect. Antisites weren't sought beside a guest, while one of the host's own defects stands for any small group that was found with that atom less or more. Too few measurements could be compared to pass or fail our migration barriers in conducting compounds. The mean error of r²SCAN was 1.56 eV for 3 loosely measured activation energies of guests in films of TiN (205% of their size, with all of ours too high). Such measurements disagree widely, and a film may have open gaps between its grains."], "members": [{"member": "(112)[1-10] symmetric tilt boundary", "note": "At the boundary its lowest form is Cu on Al, Cu on Al and an empty site of Cu, which in r²SCAN is 1.83 eV under the lowest listed one with no antisite. For Ru in place of Al, with one Al vacancy, at the boundary: its lowest form has an atom on another element's site, and might come apart. Such forms weren't sought systematically, so other cells may have one that was missed. In r²SCAN, at the relaxations' settings, it lies 0.14 eV under the lowest relaxed form with none, from which its barriers would be that much lower. The relaxed hops of its routes don't pass that form, so its barriers assume equilibrium between the forms, and leaving it may take more. For Ru in place of Al, with one Al vacancy, at the boundary: its route along [1-10] passes a form with an atom on another element's site, and such routes weren't sought systematically. At the boundary a lone Al vacancy's lowest form has antisites in r²SCAN. Those weren't sought systematically beside the guest, so the pair may be only metastable, and its values don't compare with that vacancy's.", "r²SCAN": 2.55, "PBEsol": 2.73, "RPBE": 2.34}, {"member": "Σ5 (310)[001] symmetric tilt boundary", "r²SCAN": 1.35, "PBEsol": 1.26, "RPBE": 0.97}], "agreement": {"margin": 0.05, "all methods": {"on_each_member's_sign": {"agree": 2, "disagree": 0}, "on_each_pair's_order": {"agree": 1, "disagree": 0}}, "PBEsol against r²SCAN": {"on_each_member's_sign": {"agree": 2, "disagree": 0}, "on_each_pair's_order": {"agree": 1, "disagree": 0}, "mean_difference": 0.045, "mean_absolute_difference_as_percent_of_the_mean_size": 6.9, "mean_absolute_difference_in_changes_between_members_as_percent_of_their_mean_size": 22.5}, "RPBE against r²SCAN": {"on_each_member's_sign": {"agree": 2, "disagree": 0}, "on_each_pair's_order": {"agree": 1, "disagree": 0}, "mean_difference": -0.295, "mean_absolute_difference_as_percent_of_the_mean_size": 15.1, "mean_absolute_difference_in_changes_between_members_as_percent_of_their_mean_size": 14.2}}}, {"quantity": "segregation energy of the lowest state, in eV (negative where it's bound)", "methods_and_checks": ["r²SCAN forms and saddles in the DFT code, from a learned potential's search, with the other methods as single points on those structures, scaled to their own lattices. They're at 0 K, with one defect in a small periodic cell. Each migration barrier counts from the lowest state in its own cell, so a boundary that binds the mover can have a higher one than the crystal and still carry more. A migration barrier leaves out the cost of forming the defect. Antisites weren't sought beside a guest, while one of the host's own defects stands for any small group that was found with that atom less or more. Too few measurements could be compared to pass or fail our migration barriers in conducting compounds. The mean error of r²SCAN was 1.56 eV for 3 loosely measured activation energies of guests in films of TiN (205% of their size, with all of ours too high). Such measurements disagree widely, and a film may have open gaps between its grains. "], "members": [{"member": "(112)[1-10] symmetric tilt boundary", "note": "At the boundary its lowest form is Cu on Al, Cu on Al and an empty site of Cu, which in r²SCAN is 1.83 eV under the lowest listed one with no antisite. For Ru in place of Al, with one Al vacancy, at the boundary: its lowest form has an atom on another element's site, and might come apart. Such forms weren't sought systematically, so other cells may have one that was missed. In r²SCAN, at the relaxations' settings, it lies 0.14 eV under the lowest relaxed form with none, from which its barriers would be that much lower. The relaxed hops of its routes don't pass that form, so its barriers assume equilibrium between the forms, and leaving it may take more. For Ru in place of Al, with one Al vacancy, at the boundary: its route along [1-10] passes a form with an atom on another element's site, and such routes weren't sought systematically. At the boundary a lone Al vacancy's lowest form has antisites in r²SCAN. Those weren't sought systematically beside the guest, so the pair may be only metastable, and its values don't compare with that vacancy's.", "r²SCAN": -2.56, "PBEsol": -2.79, "RPBE": -2.51}, {"member": "Σ5 (310)[001] symmetric tilt boundary", "r²SCAN": -1.77, "PBEsol": -1.65, "RPBE": -1.55}], "agreement": {"margin": 0.05, "all methods": {"on_each_member's_sign": {"agree": 2, "disagree": 0}, "on_each_pair's_order": {"agree": 1, "disagree": 0}}, "PBEsol against r²SCAN": {"on_each_member's_sign": {"agree": 2, "disagree": 0}, "on_each_pair's_order": {"agree": 1, "disagree": 0}, "mean_difference": -0.055, "mean_absolute_difference_as_percent_of_the_mean_size": 8.1, "mean_absolute_difference_in_changes_between_members_as_percent_of_their_mean_size": 44.3}, "RPBE against r²SCAN": {"on_each_member's_sign": {"agree": 2, "disagree": 0}, "on_each_pair's_order": {"agree": 1, "disagree": 0}, "mean_difference": 0.135, "mean_absolute_difference_as_percent_of_the_mean_size": 6.2, "mean_absolute_difference_in_changes_between_members_as_percent_of_their_mean_size": 21.5}}}, {"quantity": "migration barrier in the easiest direction less the perfect crystal's, in eV", "methods_and_checks": ["r²SCAN forms and saddles in the DFT code, from a learned potential's search, with the other methods as single points on those structures, scaled to their own lattices. They're at 0 K, with one defect in a small periodic cell. Each migration barrier counts from the lowest state in its own cell, so a boundary that binds the mover can have a higher one than the crystal and still carry more. A migration barrier leaves out the cost of forming the defect. Antisites weren't sought beside a guest, while one of the host's own defects stands for any small group that was found with that atom less or more. Too few measurements could be compared to pass or fail our migration barriers in conducting compounds. The mean error of r²SCAN was 1.56 eV for 3 loosely measured activation energies of guests in films of TiN (205% of their size, with all of ours too high). Such measurements disagree widely, and a film may have open gaps between its grains."], "members": [{"member": "(112)[1-10] symmetric tilt boundary", "note": "At the boundary its lowest form is Cu on Al, Cu on Al and an empty site of Cu, which in r²SCAN is 1.83 eV under the lowest listed one with no antisite. For Ru in place of Al, with one Al vacancy, at the boundary: its lowest form has an atom on another element's site, and might come apart. Such forms weren't sought systematically, so other cells may have one that was missed. In r²SCAN, at the relaxations' settings, it lies 0.14 eV under the lowest relaxed form with none, from which its barriers would be that much lower. The relaxed hops of its routes don't pass that form, so its barriers assume equilibrium between the forms, and leaving it may take more. For Ru in place of Al, with one Al vacancy, at the boundary: its route along [1-10] passes a form with an atom on another element's site, and such routes weren't sought systematically. At the boundary a lone Al vacancy's lowest form has antisites in r²SCAN. Those weren't sought systematically beside the guest, so the pair may be only metastable, and its values don't compare with that vacancy's.", "r²SCAN": 1.37, "PBEsol": 1.59, "RPBE": 1.35}, {"member": "Σ5 (310)[001] symmetric tilt boundary", "r²SCAN": 0.17, "PBEsol": 0.12, "RPBE": -0.02}], "agreement": {"margin": 0.05, "all methods": {"on_each_member's_sign": {"agree": 1, "disagree": 0, "too_close_to_tell": 1}, "on_each_pair's_order": {"agree": 1, "disagree": 0}}, "PBEsol against r²SCAN": {"on_each_member's_sign": {"agree": 2, "disagree": 0}, "on_each_pair's_order": {"agree": 1, "disagree": 0}, "mean_difference": 0.085, "mean_absolute_difference_as_percent_of_the_mean_size": 17.5, "mean_absolute_difference_in_changes_between_members_as_percent_of_their_mean_size": 22.5}, "RPBE against r²SCAN": {"on_each_member's_sign": {"agree": 1, "disagree": 0, "too_close_to_tell": 1}, "on_each_pair's_order": {"agree": 1, "disagree": 0}, "mean_difference": -0.105, "mean_absolute_difference_as_percent_of_the_mean_size": 13.6, "mean_absolute_difference_in_changes_between_members_as_percent_of_their_mean_size": 14.2}}}, {"quantity": "activation energy of that mover's dilute flux in the easiest direction less the perfect crystal's, in eV (with the segregation energy counted)", "methods_and_checks": ["r²SCAN forms and saddles in the DFT code, from a learned potential's search, with the other methods as single points on those structures, scaled to their own lattices. They're at 0 K, with one defect in a small periodic cell. Each migration barrier counts from the lowest state in its own cell, so a boundary that binds the mover can have a higher one than the crystal and still carry more. A migration barrier leaves out the cost of forming the defect. Antisites weren't sought beside a guest, while one of the host's own defects stands for any small group that was found with that atom less or more. Too few measurements could be compared to pass or fail our migration barriers in conducting compounds. The mean error of r²SCAN was 1.56 eV for 3 loosely measured activation energies of guests in films of TiN (205% of their size, with all of ours too high). Such measurements disagree widely, and a film may have open gaps between its grains. "], "members": [{"member": "(112)[1-10] symmetric tilt boundary", "note": "At the boundary its lowest form is Cu on Al, Cu on Al and an empty site of Cu, which in r²SCAN is 1.83 eV under the lowest listed one with no antisite. For Ru in place of Al, with one Al vacancy, at the boundary: its lowest form has an atom on another element's site, and might come apart. Such forms weren't sought systematically, so other cells may have one that was missed. In r²SCAN, at the relaxations' settings, it lies 0.14 eV under the lowest relaxed form with none, from which its barriers would be that much lower. The relaxed hops of its routes don't pass that form, so its barriers assume equilibrium between the forms, and leaving it may take more. For Ru in place of Al, with one Al vacancy, at the boundary: its route along [1-10] passes a form with an atom on another element's site, and such routes weren't sought systematically. At the boundary a lone Al vacancy's lowest form has antisites in r²SCAN. Those weren't sought systematically beside the guest, so the pair may be only metastable, and its values don't compare with that vacancy's.", "r²SCAN": -1.19, "PBEsol": -1.2, "RPBE": -1.16}, {"member": "Σ5 (310)[001] symmetric tilt boundary", "r²SCAN": -1.6, "PBEsol": -1.53, "RPBE": -1.56}], "agreement": {"margin": 0.05, "all methods": {"on_each_member's_sign": {"agree": 2, "disagree": 0}, "on_each_pair's_order": {"agree": 1, "disagree": 0}}, "PBEsol against r²SCAN": {"on_each_member's_sign": {"agree": 2, "disagree": 0}, "on_each_pair's_order": {"agree": 1, "disagree": 0}, "mean_difference": 0.03, "mean_absolute_difference_as_percent_of_the_mean_size": 2.9, "mean_absolute_difference_in_changes_between_members_as_percent_of_their_mean_size": 19.5}, "RPBE against r²SCAN": {"on_each_member's_sign": {"agree": 2, "disagree": 0}, "on_each_pair's_order": {"agree": 1, "disagree": 0}, "mean_difference": 0.035, "mean_absolute_difference_as_percent_of_the_mean_size": 2.5, "mean_absolute_difference_in_changes_between_members_as_percent_of_their_mean_size": 2.4}}}]}